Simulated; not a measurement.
{"reaction": "Ir(MeCp) + SiH2Cl2 → IrH(SiHCl2)(MeCp)", "what": "Oxidative addition in the gas: the metal inserts into the Si–H bond of SiH2Cl2.", "abbreviations": {"MeCp": "methylcyclopentadienyl, C6H7"}, "about": "One reaction of two uncharged molecules in the gas. The first is a precursor for atomic layer or chemical vapour deposition, a fragment of one or the product of its earlier exchanges, and the other a co-reactant, etchant, by-product or radical that it may meet. Such reactions run where doses overlap, and are only analogues of those on a surface. The reaction was listed by rule, so the same pair may react faster in another way, and its molecules may never have been made. Each is taken as a monomer, though some, such as BH3 and many of Al's, dimerise. Formulas show which atoms are joined, and no multiple bonds.", "method": {"program": "PySCF 2.15.1, in Gaussian basis sets with density fitting. Elements beyond Kr have scalar-relativistic core potentials, and lighter ones no relativity.", "search": "The learned potential OrbMol-v2 searched each molecule's shapes, conformers and spins. It sought the path from random guesses with the bonds half made, and by drawing the free molecules together, and followed each saddle down on both sides. Isomers of one complex are taken to interconvert freely.", "structures": "The lowest few forms of each molecule and the lowest path's saddles were relaxed in ωB97X-D3(BJ), in def2-TZVP with def2-SVP on C and H. So were that path's intermediates, and the reactants' complex and the deepest one where the potential binds them by over 34 kJ/mol, in one whole spin. That functional also gave the harmonic vibrations (by finite differences), the dipoles, the Mayer bond orders and the Hirshfeld charges, whose free atoms are spherical, spin-restricted Hartree–Fock ones.", "energies": "Single points on those structures in def2-TZVPD, with no counterpoise correction. ωB97M-V is the main method, and each molecule has the spin that is lowest in it. Open shells are unrestricted, and so is a singlet saddle, pair's complex or molecule with a partly filled d shell, where ωB97X-D3(BJ) finds that lower. Those states were tested for stability only in that functional, from which the others start. The d⁰ molecules of Cr, Ru and Os were tested too, unless a doubt says otherwise, but are taken as open shells only where all four functionals prefer that by 8 kJ/mol or more, since exact exchange favours it. Other singlet molecules are restricted and untested. r²SCAN has no exact exchange, and usually puts barriers too low. Spin–orbit coupling is left out, but for the levels of free O, OH and halogen atoms, which are from separate first-order PBE0 runs in our DFT code.", "thermal_terms": "Ideal gases at 1 bar, of rigid rotors with unscaled harmonic vibrations, each in one conformer. The entropy of modes under about 100 cm⁻¹ is damped by Grimme's formula. All the methods share these terms.", "rates": "Transition-state theory from the free reactants over each saddle, with Eckart's tunnelling. That is in series with their meeting, as hard spheres 5 Å across, and with the products' parting, by detailed balance with such a meeting (or for a single product, with its falling apart at kT/h). They're forward rates, in the limit of high pressure, with any complex in a steady state. An error of 10 kJ/mol changes one eightfold at 300 °C. The shared entropies' error can be tenfold too, and isn't in the spread."}, "known_errors": ["Against measurements on small molecules, ωB97M-V missed three of our five marks. Its reaction enthalpies are off by 7 kJ/mol on average (8%) in 27 cases with no transition metal, which passed, and by 20 (24%) in 14 with one, which missed. Its 16 rates of abstraction are off threefold on average, which passed. Its 12 other rates are off twentyfold, and their changes between like cases by 106%, which missed. The worst are its only two of transition metals: Ti(NMe2)4 with NH3 is ten million times too slow, for no known reason, and Fe(CO)4 with H2, which changes spin, 20,000 times too fast. Its 20 activation energies are off by 7 kJ/mol (42%), which missed. In that order CCSD(T), which lacks that Ti case, is off by 6%, 16%, elevenfold, eightfold and 21%. Four more cases have no calculated rate. Nearly all the rates are of silanes and germanes, and none is of Mo, W, Ru, Rh or Ir, nor of an exchange between centres, a silylation, an addition to an oxo or a transfer of O.", "In 47 random cases with a rate, most of them small, a separate search from other random starts gave one over ten times higher in 1 (2%), by 300,000 times, and over ten times lower in 2.", "DFT refines only the potential's lowest saddle for a stage, unless that fails. "], "molecules": {"Ir(MeCp)": {"spin": "triplet", "other_spins_over_it_kJ_mol": {"singlet": {"ωB97M-V": 32.2, "PW6B95-D3(BJ)": 19.5, "PBE0-D3(BJ)": 25.1, "r²SCAN-D4": 26.0}}, "charges_e": ["Ir +0.03"], "dipole_D": 0.5, "symmetry_number": 1}, "SiH2Cl2": {"spin": "singlet", "reacting_bonds": ["Si–H 1.47 Å, order 0.94"], "charges_e": ["Si +0.35"], "dipole_D": 1.23, "symmetry_number": 2}, "IrH(SiHCl2)(MeCp)": {"spin": "singlet", "reacting_bonds": ["Ir–Si 2.23 Å, order 1.09", "Ir–H 1.60 Å, order 0.83"], "charges_e": ["Ir -0.01"], "dipole_D": 3.2, "symmetry_number": 1}}, "the_parted_bond_in_the_product": "Si–H 2.45 Å, order 0.10", "reaction_enthalpy_at_298_K_kJ_mol": {"ωB97M-V": -358.2, "PW6B95-D3(BJ)": -357.6, "PBE0-D3(BJ)": -362.9, "r²SCAN-D4": -360.1, "range": "5.3 kJ/mol, 1% of their mean size", "signs": "agree"}, "of_which_zero_point_kJ_mol": 8.3, "reaction_entropy_at_298_K_J_mol_K": -195.6, "ωB97M-V_reaction_free_energy_at_1_bar_kJ_mol": {"100 °C": -284.6, "200 °C": -264.4, "300 °C": -244.3, "400 °C": -224.2}, "paths": [{"whole_spin": "singlet", "tries": 72, "path": "The lowest found. A lower one may exist.", "stages": [{"no_barrier": "On the potential the free reactants can fall together into the product with no barrier. ωB97X-D3(BJ) single points at 19 places on that approach, from +42 to -396 kJ/mol over those molecules in their lowest spins, show none over 4 kJ/mol, though one between two of them wouldn't show, and that functional and basis tend to bind more than ωB97M-V does."}]}, {"whole_spin": "triplet", "tries": 80, "path": "The lowest found. A lower one may exist.", "stages": [{"no_barrier": "On the potential the free reactants can fall together into the product with no barrier. ωB97X-D3(BJ) single points at 21 places on that approach, from -1 to -272 kJ/mol over those molecules in their lowest spins, show none over 4 kJ/mol, though one between two of them wouldn't show, and that functional and basis tend to bind more than ωB97M-V does."}], "lowest_complexes_found": [{"what": "the reactants' complex", "enthalpy_over_the_free_reactants_at_298_K_kJ_mol": {"ωB97M-V": -105.9, "PW6B95-D3(BJ)": -115.4, "PBE0-D3(BJ)": -120.4, "r²SCAN-D4": -121.2, "range": "15.3 kJ/mol, 13% of their mean size", "signs": "agree"}, "entropy_at_298_K_J_mol_K": -162.4, "parting": ["Si–H 1.48 Å, order 0.90"], "forming": ["Ir–Si 2.54 Å, order 0.58", "Ir–H 2.95 Å, order 0.03"], "other_bonds_between_the_two": ["Ir–Cl 2.39 Å, order 0.47"], "charge_on_the_first_reactants_atoms_e": 0.08, "spin_on_them": 1.53}]}], "rates": {"whole_spin": "singlet", "no_saddle": "The methods enter only by the reaction's free energy, so their agreement says nothing of the rate's error.", "°C": [100, 200, 300, 400], "log10_rate_constant_cm3_per_molecule_and_s": {"hard spheres": [-9.6, -9.5, -9.5, -9.5]}, "ωB97M-V_log10_chance_per_collision": [0.0, 0.0, 0.0, 0.0], "ωB97M-V_limited_at_300_°C_by": "the reactants' meeting, so this is only a ceiling, and the need to line up can make the real rate far lower"}, "doubts": ["A single product has to lose its energy in collisions, so at a reactor's low pressure the rate can be far lower, or the product may fall apart in another way.", "An open 5d shell has strong spin–orbit coupling, which is left out, and can move these energies by tens of kJ/mol.", "Some of these results are doubtful; see the notes after them."], "notes_on_the_results": {"doubts": ["The rate is the singlet path's, which the reactants in their lowest spins can reach only by a change of spin. That crossing wasn't calculated, and can make it far slower.", "In the product an atom bridges the metal and a Si (Si–Cl 2.19 Å, order 0.82), which its formula doesn't show."]}, "run_times": ["search over shapes, conformers and spins, with the learned potential OrbMol-v2, 3 runs (5 to 19 atoms): 13 to 185 s each on 4 vCPUs (AMD EPYC, Intel Xeon).", "ωB97X-D3(BJ) relaxations and vibrations, and single points in four functionals, in PySCF, 2 runs (14 to 19 atoms): 3,401 to 3,429 s each on 8 vCPUs (AMD EPYC, Intel Xeon).", "ωB97X-D3(BJ) relaxations and vibrations, and single points in four functionals, in PySCF (5 atoms): 66 s on 4 vCPUs (AMD EPYC).", "search for a reaction's path, with the learned potential OrbMol-v2, 2 runs (19 atoms): 200 to 218 s each on 16 vCPUs (Intel Xeon).", "ωB97X-D3(BJ) single points along a path, in PySCF, 2 runs (19 atoms): 2,426 to 4,161 s each on 8 vCPUs (AMD EPYC, Intel Xeon).", "ωB97X-D3(BJ) relaxation of a complex, its vibrations, and single points in four functionals, in PySCF (19 atoms): 3,521 s on 8 vCPUs (Intel Xeon)."]}